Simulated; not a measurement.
{"series": "Guests on sites of Ga at the coherent twin boundary on (1 1 1) in zinc-blende GaAs", "what_changes": "the guest", "about": "These values are gathered from the members' own records, and the series may have further members that aren't given here. A pair of members is compared in the methods that have both. The methods disagree on it if two put it in opposite orders, each by more than any stated margin, and it's otherwise too close to tell if one is within that margin. Signs are counted likewise. A percentage is null where the mean size is within the margin. Agreement between methods doesn't show that they're right.", "quantities": [{"quantity": "the segregation energy on the site nearest the fault's middle, in eV", "methods_and_checks": [{"for": ["Be on a site of Ga, at a charge of −1", "Mg on a site of Ga, at a charge of −1", "Ca on a site of Ga, at a charge of −1", "Mn on a site of Ga, at a charge of −1", "Zn on a site of Ga, at a charge of −1", "Cd on a site of Ga, at a charge of −1"], "about": "Each energy is against a site far from the fault, and is negative where the fault binds the guest. The fault is polar: in r²SCAN an electron's potential energy steps by +0.001 eV across it, as the height rises towards the cation face. So a negative guest lies 0.001 eV higher anywhere above the fault, until free carriers screen the step. Its energies are shifted to count from the crystal on the other side, with the repeated cell's own field taken out. Every method takes r²SCAN's step, so they agree more than they otherwise would. r²SCAN relaxed a member in VASP 6.6.1, with plane waves and PAW, and any other functional is a single point on that structure, scaled to its own volume but for HSE06, which had one k-point and adds r²SCAN's change from that to its mesh. No segregation energy has been checked against a measurement. Any checks and tests that are quoted were made in another program, our DFT code, on like cells. On 33 cases in semiconductors, the two programs' segregation energies differed on average by 0.005 eV (2%) in r²SCAN and 0.004 (2%) in HSE06, and at most by 0.04 of 1.5 eV."}, {"for": ["B on a site of Ga, neutral", "Al on a site of Ga, neutral", "Sc on a site of Ga, neutral", "Fe on a site of Ga, neutral", "As on a site of Ga, neutral", "Y on a site of Ga, neutral", "Sb on a site of Ga, neutral", "Tl on a site of Ga, neutral"], "about": "Each energy is against a site far from the fault, and is negative where the fault binds the guest. r²SCAN relaxed a member in VASP 6.6.1, with plane waves and PAW, and any other functional is a single point on that structure, scaled to its own volume but for HSE06, which had one k-point and adds r²SCAN's change from that to its mesh. No segregation energy has been checked against a measurement. Any checks and tests that are quoted were made in another program, our DFT code, on like cells. On 33 cases in semiconductors, the two programs' segregation energies differed on average by 0.005 eV (2%) in r²SCAN and 0.004 (2%) in HSE06, and at most by 0.04 of 1.5 eV."}, {"for": ["C on a site of Ga, at a charge of +1", "Si on a site of Ga, at a charge of +1", "Ti on a site of Ga, at a charge of +1", "Ge on a site of Ga, at a charge of +1", "Zr on a site of Ga, at a charge of +1", "Sn on a site of Ga, at a charge of +1"], "about": "Each energy is against a site far from the fault, and is negative where the fault binds the guest. The fault is polar: in r²SCAN an electron's potential energy steps by +0.001 eV across it, as the height rises towards the cation face. So a positive guest lies 0.001 eV higher anywhere below the fault, until free carriers screen the step. Its energies are shifted to count from the crystal on the other side, with the repeated cell's own field taken out. Every method takes r²SCAN's step, so they agree more than they otherwise would. r²SCAN relaxed a member in VASP 6.6.1, with plane waves and PAW, and any other functional is a single point on that structure, scaled to its own volume but for HSE06, which had one k-point and adds r²SCAN's change from that to its mesh. No segregation energy has been checked against a measurement. Any checks and tests that are quoted were made in another program, our DFT code, on like cells. On 33 cases in semiconductors, the two programs' segregation energies differed on average by 0.005 eV (2%) in r²SCAN and 0.004 (2%) in HSE06, and at most by 0.04 of 1.5 eV."}], "members": [{"member": "Be on a site of Ga, at a charge of −1", "r2SCAN": 0.03, "HSE06": 0.028, "PBEsol": 0.031}, {"member": "B on a site of Ga, neutral", "r2SCAN": 0.047, "HSE06": 0.043, "PBEsol": 0.041}, {"member": "C on a site of Ga, at a charge of +1", "r2SCAN": 0.03, "HSE06": 0.026, "PBEsol": 0.018}, {"member": "Mg on a site of Ga, at a charge of −1", "r2SCAN": -0.024, "HSE06": -0.023, "PBEsol": -0.022}, {"member": "Al on a site of Ga, neutral", "r2SCAN": -0.002, "HSE06": -0.001, "PBEsol": -0.002}, {"member": "Si on a site of Ga, at a charge of +1", "r2SCAN": 0.004, "HSE06": 0.006, "PBEsol": 0.001}, {"member": "Ca on a site of Ga, at a charge of −1", "r2SCAN": -0.073, "HSE06": -0.066, "PBEsol": -0.07}, {"member": "Sc on a site of Ga, neutral", "r2SCAN": -0.059, "HSE06": -0.053, "PBEsol": -0.062}, {"member": "Ti on a site of Ga, at a charge of +1", "r2SCAN": -0.069, "HSE06": -0.062, "PBEsol": -0.08}, {"member": "Mn on a site of Ga, at a charge of −1", "r2SCAN": -0.021, "HSE06": -0.022, "PBEsol": -0.015}, {"member": "Fe on a site of Ga, neutral", "r2SCAN": -0.026, "HSE06": -0.023, "PBEsol": -0.031}, {"member": "Zn on a site of Ga, at a charge of −1", "r2SCAN": 0.004, "HSE06": 0.002, "PBEsol": 0.008}, {"member": "Ge on a site of Ga, at a charge of +1", "r2SCAN": -0.007, "HSE06": -0.003, "PBEsol": -0.009}, {"member": "As on a site of Ga, neutral", "r2SCAN": -0.059, "HSE06": -0.054, "PBEsol": -0.057}, {"member": "Y on a site of Ga, neutral", "r2SCAN": -0.078, "HSE06": -0.071, "PBEsol": -0.08}, {"member": "Zr on a site of Ga, at a charge of +1", "r2SCAN": -0.09, "HSE06": -0.083, "PBEsol": -0.098}, {"member": "Cd on a site of Ga, at a charge of −1", "r2SCAN": -0.026, "HSE06": -0.025, "PBEsol": -0.018}, {"member": "Sn on a site of Ga, at a charge of +1", "r2SCAN": -0.028, "HSE06": -0.023, "PBEsol": -0.028}, {"member": "Sb on a site of Ga, neutral", "r2SCAN": -0.082, "HSE06": -0.074, "PBEsol": -0.077}, {"member": "Tl on a site of Ga, neutral", "r2SCAN": -0.035, "HSE06": -0.03, "PBEsol": -0.029}], "agreement": {"margin": 0.01, "all methods": {"on_each_member's_sign": {"agree": 16, "disagree": 0, "too_close_to_tell": 4}, "on_each_pair's_order": {"agree": 153, "disagree": 0, "too_close_to_tell": 37}}, "HSE06 against r2SCAN": {"on_each_member's_sign": {"agree": 16, "disagree": 0, "too_close_to_tell": 4}, "on_each_pair's_order": {"agree": 159, "disagree": 0, "too_close_to_tell": 31}, "mean_difference": 0.0028, "mean_absolute_difference_as_percent_of_the_mean_size": 10.3, "mean_absolute_difference_in_changes_between_members_as_percent_of_their_mean_size": 9.7}, "PBEsol against r2SCAN": {"on_each_member's_sign": {"agree": 16, "disagree": 0, "too_close_to_tell": 4}, "on_each_pair's_order": {"agree": 155, "disagree": 0, "too_close_to_tell": 35}, "mean_difference": -0.00075, "mean_absolute_difference_as_percent_of_the_mean_size": 11.2, "mean_absolute_difference_in_changes_between_members_as_percent_of_their_mean_size": 13.9}}}, {"quantity": "the segregation energy on the next site, 2.0 Å from the fault's middle, in eV", "methods_and_checks": [{"for": ["Be on a site of Ga, at a charge of −1", "Mg on a site of Ga, at a charge of −1", "Ca on a site of Ga, at a charge of −1", "Mn on a site of Ga, at a charge of −1", "Zn on a site of Ga, at a charge of −1", "Cd on a site of Ga, at a charge of −1"], "about": "Each energy is against a site far from the fault, and is negative where the fault binds the guest. The fault is polar: in r²SCAN an electron's potential energy steps by +0.001 eV across it, as the height rises towards the cation face. So a negative guest lies 0.001 eV higher anywhere above the fault, until free carriers screen the step. Its energies are shifted to count from the crystal on the other side, with the repeated cell's own field taken out. Every method takes r²SCAN's step, so they agree more than they otherwise would. r²SCAN relaxed a member in VASP 6.6.1, with plane waves and PAW, and any other functional is a single point on that structure, scaled to its own volume but for HSE06, which had one k-point and adds r²SCAN's change from that to its mesh. No segregation energy has been checked against a measurement. Any checks and tests that are quoted were made in another program, our DFT code, on like cells. On 33 cases in semiconductors, the two programs' segregation energies differed on average by 0.005 eV (2%) in r²SCAN and 0.004 (2%) in HSE06, and at most by 0.04 of 1.5 eV."}, {"for": ["B on a site of Ga, neutral", "Al on a site of Ga, neutral", "Sc on a site of Ga, neutral", "Fe on a site of Ga, neutral", "As on a site of Ga, neutral", "Y on a site of Ga, neutral", "Sb on a site of Ga, neutral", "Tl on a site of Ga, neutral"], "about": "Each energy is against a site far from the fault, and is negative where the fault binds the guest. r²SCAN relaxed a member in VASP 6.6.1, with plane waves and PAW, and any other functional is a single point on that structure, scaled to its own volume but for HSE06, which had one k-point and adds r²SCAN's change from that to its mesh. No segregation energy has been checked against a measurement. Any checks and tests that are quoted were made in another program, our DFT code, on like cells. On 33 cases in semiconductors, the two programs' segregation energies differed on average by 0.005 eV (2%) in r²SCAN and 0.004 (2%) in HSE06, and at most by 0.04 of 1.5 eV."}, {"for": ["C on a site of Ga, at a charge of +1", "Si on a site of Ga, at a charge of +1", "Ti on a site of Ga, at a charge of +1", "Ge on a site of Ga, at a charge of +1", "Zr on a site of Ga, at a charge of +1", "Sn on a site of Ga, at a charge of +1"], "about": "Each energy is against a site far from the fault, and is negative where the fault binds the guest. The fault is polar: in r²SCAN an electron's potential energy steps by +0.001 eV across it, as the height rises towards the cation face. So a positive guest lies 0.001 eV higher anywhere below the fault, until free carriers screen the step. Its energies are shifted to count from the crystal on the other side, with the repeated cell's own field taken out. Every method takes r²SCAN's step, so they agree more than they otherwise would. r²SCAN relaxed a member in VASP 6.6.1, with plane waves and PAW, and any other functional is a single point on that structure, scaled to its own volume but for HSE06, which had one k-point and adds r²SCAN's change from that to its mesh. No segregation energy has been checked against a measurement. Any checks and tests that are quoted were made in another program, our DFT code, on like cells. On 33 cases in semiconductors, the two programs' segregation energies differed on average by 0.005 eV (2%) in r²SCAN and 0.004 (2%) in HSE06, and at most by 0.04 of 1.5 eV."}], "members": [{"member": "Be on a site of Ga, at a charge of −1", "r2SCAN": 0.015, "HSE06": 0.013, "PBEsol": 0.011}, {"member": "B on a site of Ga, neutral", "r2SCAN": -0.009, "HSE06": -0.011, "PBEsol": -0.014}, {"member": "C on a site of Ga, at a charge of +1", "r2SCAN": -0.036, "HSE06": -0.037, "PBEsol": -0.039}, {"member": "Mg on a site of Ga, at a charge of −1", "r2SCAN": -0.014, "HSE06": -0.014, "PBEsol": -0.013}, {"member": "Al on a site of Ga, neutral", "r2SCAN": -0.009, "HSE06": -0.009, "PBEsol": -0.01}, {"member": "Si on a site of Ga, at a charge of +1", "r2SCAN": -0.017, "HSE06": -0.016, "PBEsol": -0.019}, {"member": "Ca on a site of Ga, at a charge of −1", "r2SCAN": -0.112, "HSE06": -0.1, "PBEsol": -0.095}, {"member": "Sc on a site of Ga, neutral", "r2SCAN": -0.064, "HSE06": -0.058, "PBEsol": -0.06}, {"member": "Ti on a site of Ga, at a charge of +1", "r2SCAN": -0.044, "HSE06": -0.038, "PBEsol": -0.048}, {"member": "Mn on a site of Ga, at a charge of −1", "r2SCAN": 0.0, "HSE06": -0.005, "PBEsol": 0.006}, {"member": "Fe on a site of Ga, neutral", "r2SCAN": -0.006, "HSE06": -0.008, "PBEsol": -0.004}, {"member": "Zn on a site of Ga, at a charge of −1", "r2SCAN": 0.013, "HSE06": 0.013, "PBEsol": 0.014}, {"member": "Ge on a site of Ga, at a charge of +1", "r2SCAN": -0.008, "HSE06": -0.006, "PBEsol": -0.008}, {"member": "As on a site of Ga, neutral", "r2SCAN": -0.123, "HSE06": -0.115, "PBEsol": -0.121}, {"member": "Y on a site of Ga, neutral", "r2SCAN": -0.123, "HSE06": -0.11, "PBEsol": -0.112}, {"member": "Zr on a site of Ga, at a charge of +1", "r2SCAN": -0.088, "HSE06": -0.079, "PBEsol": -0.088}, {"member": "Cd on a site of Ga, at a charge of −1", "r2SCAN": -0.005, "HSE06": -0.004, "PBEsol": 0.001}, {"member": "Sn on a site of Ga, at a charge of +1", "r2SCAN": -0.015, "HSE06": -0.014, "PBEsol": -0.014}, {"member": "Sb on a site of Ga, neutral", "r2SCAN": -0.19, "HSE06": -0.18, "PBEsol": -0.182}, {"member": "Tl on a site of Ga, neutral", "r2SCAN": -0.005, "HSE06": -0.002, "PBEsol": -0.001}], "agreement": {"margin": 0.01, "all methods": {"on_each_member's_sign": {"agree": 13, "disagree": 0, "too_close_to_tell": 7}, "on_each_pair's_order": {"agree": 140, "disagree": 0, "too_close_to_tell": 50}}, "HSE06 against r2SCAN": {"on_each_member's_sign": {"agree": 13, "disagree": 0, "too_close_to_tell": 7}, "on_each_pair's_order": {"agree": 144, "disagree": 0, "too_close_to_tell": 46}, "mean_difference": 0.003, "mean_absolute_difference_as_percent_of_the_mean_size": 9.4, "mean_absolute_difference_in_changes_between_members_as_percent_of_their_mean_size": 9.9}, "PBEsol against r2SCAN": {"on_each_member's_sign": {"agree": 13, "disagree": 0, "too_close_to_tell": 7}, "on_each_pair's_order": {"agree": 144, "disagree": 0, "too_close_to_tell": 46}, "mean_difference": 0.0022, "mean_absolute_difference_as_percent_of_the_mean_size": 9.2, "mean_absolute_difference_in_changes_between_members_as_percent_of_their_mean_size": 10.1}}}]}